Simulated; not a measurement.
{"formula": "FrYSe4", "space_group": "P4/nbm", "property": "orbital make-up of the electronic states", "method": {"name": "r²SCAN+rVV10, with Löwdin's projections of the states", "program": "our DFT code", "known_error": "In our tests on 61 crystals, our DFT code and VASP agreed within 0.05 eV on a centre and 1 point on a share nine times in ten, but another choice of orbitals often changes a share by 10 to 60% of itself, and typically moves a centre by 0.1 eV, or by 0.3 for an early metal's d and 0.7 for a metal's p."}, "notes": ["Our DFT code projects the states on free atoms' orbitals, made orthogonal by Löwdin's method, and our own script averages over energy, so counts and shares are approximate.", "A shell's centre is the mean energy of the middle 80% of its filled states, over all its element's atoms, and its marks are the means around their 10% and 90% points. Its count includes its share of the bonds, so a formally empty shell has one too.", "Energies are from the valence-band top, and states are counted down to −17 eV. A shell may have gaps between its marks, so its centre is a mean and needn't be a level. Weight in a distant band can pull a mark far out, and the centre too.", "The shares of the highest filled and the lowest empty state are means over any states that are degenerate with them. Those within 0.3 eV can differ, since a flatter band nearby can outweigh that state.", "The rest of the states lies in shells that aren't named, such as most elements' outer s, or in no orbital, as between the atoms. Most metals' empty p shells aren't projected on, so their neighbours' counts and shares take in part of that weight.", "The d shell of Y is wide enough to take in part of the neighbours' states, so its weight in the filled states can be too high.", "These states are calculated without spin–orbit coupling, which would split Se 4p.", "The remaining notes are on the crystal's structure and ground state.", "Nearly all the compounds of Fr from which the hull is built are copies of like elements' compounds, so a missing competing phase is likelier than usual."], "caution": "The crystal's structure or ground state is in some doubt; see the notes after the results.", "values": {"filled_shells": {"Y 4d": {"electrons_per_atom": 1.8, "centre_eV": null, "lower_mark_eV": null, "upper_mark_eV": -1.3}, "Se 4p": {"electrons_per_atom": 4.5, "centre_eV": -3.19, "lower_mark_eV": -5.8, "upper_mark_eV": -1.3}}, "shares_within_0.3_eV_of_the_valence_band_top_percent": {"Se 4p": 89, "Y 4d": 9, "the rest": 1}, "shares_within_0.3_eV_of_the_conduction_band_bottom_percent": {"Se 4p": 61, "Y 4d": 22, "the rest": 17}, "shares_of_the_highest_filled_state_percent": {"Se 4p": 91, "Y 4d": 8, "the rest": 1}, "shares_of_the_lowest_empty_state_percent": {"Se 4p": 56, "Y 4d": 24, "the rest": 19}}, "structure": {"origin_choice": 2, "cell": {"a": 6.277, "c": 9.078}, "sites": [["Fr", "2a", 0.25, 0.25, 0], ["Y", "2b", 0.25, 0.25, 0.5], ["Se", "8m", 0.1148, 0.8852, 0.3128]], "relaxed_in": "r²SCAN+rVV10", "starting_structure": "a guess, made by putting other elements into another crystal's structure, with its cell estimated from like compounds, by learned potentials and a fit to DFT's volumes"}, "ground_state": {"method": "r²SCAN+rVV10", "program": "our DFT code", "energy_above_hull_meV_per_atom": 0, "magnetic_order": "none"}, "notes_on_the_results": {"notes": ["Part of Y 4d lies far down, among the s bands, which pull its lower mark down to −12.4 eV, and can pull its centre too, which comes out at −3.80 eV, so neither is given as a value.", "The remaining notes are on the crystal's structure and ground state.", "At its size, the gap in r²SCAN+rVV10 is typically 20 to 40% too narrow, by our tests, and can be under half the real one."]}, "run_times": {"this_property": ["Our DFT code, r²SCAN+rVV10 single point with density of states (12 atoms, 100 k-points, 486-point k-mesh for the density of states): 31 s on 16 vCPUs (Intel Xeon)."]}}